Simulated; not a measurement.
{"series": "The 180° wall on (010), with the tetragonal pattern reversed and the polar layers in register, which is locally Pbca, moving so that the threefold oxygens pass through the cations' plane, into the next tetrahedron along c, in HfO₂ with about 25% of its Hf replaced, in arrangement 1", "what_changes": "the guests", "about": "These values are gathered from the members' own records, and the series may have further members that aren't given here. A pair of members is compared in the methods that have both. The methods disagree on it if two put it in opposite orders, each by more than any stated margin, and it's otherwise too close to tell if one is within that margin. Signs are counted likewise. A percentage is null where the mean size is within the margin. Agreement between methods doesn't show that they're right.", "quantities": [{"quantity": "the wall's energy, in mJ/m²", "methods_and_checks": ["Plane-wave PAW DFT at 0 K in the DFT code. The structures are r²SCAN+rVV10's, and the other methods are single points on those, scaled to their own lattices. No directly measured wall energy was found to check these against."], "members": [{"member": "Ce", "r²SCAN+rVV10": -17.0, "r²SCAN": -6.0, "PBEsol": -8.0, "LDA": -15.0, "HSE06": 6.0}, {"member": "Ti", "r²SCAN+rVV10": -6.0, "r²SCAN": 10.0, "PBEsol": -1.0, "LDA": -16.0, "HSE06": 23.0}, {"member": "Zr", "r²SCAN+rVV10": -37.0, "r²SCAN": -26.0, "PBEsol": -29.0, "LDA": -38.0, "HSE06": -17.0}], "agreement": {"margin": 10.0, "all methods": {"on_each_member's_sign": {"agree": 1, "disagree": 1, "too_close_to_tell": 1}, "on_each_pair's_order": {"agree": 2, "disagree": 0, "too_close_to_tell": 1}}, "r²SCAN against r²SCAN+rVV10": {"on_each_member's_sign": {"agree": 1, "disagree": 0, "too_close_to_tell": 2}, "on_each_pair's_order": {"agree": 3, "disagree": 0}, "mean_difference": 12.7, "mean_absolute_difference_as_percent_of_the_mean_size": 63.3, "mean_absolute_difference_in_changes_between_members_as_percent_of_their_mean_size": 16.1}, "PBEsol against r²SCAN+rVV10": {"on_each_member's_sign": {"agree": 1, "disagree": 0, "too_close_to_tell": 2}, "on_each_pair's_order": {"agree": 2, "disagree": 0, "too_close_to_tell": 1}, "mean_difference": 7.33, "mean_absolute_difference_as_percent_of_the_mean_size": 36.7, "mean_absolute_difference_in_changes_between_members_as_percent_of_their_mean_size": 12.9}, "LDA against r²SCAN+rVV10": {"on_each_member's_sign": {"agree": 2, "disagree": 0, "too_close_to_tell": 1}, "on_each_pair's_order": {"agree": 2, "disagree": 0, "too_close_to_tell": 1}, "mean_difference": -3.0, "mean_absolute_difference_as_percent_of_the_mean_size": 21.7, "mean_absolute_difference_in_changes_between_members_as_percent_of_their_mean_size": 38.7}, "HSE06 against r²SCAN+rVV10": {"on_each_member's_sign": {"agree": 1, "disagree": 0, "too_close_to_tell": 2}, "on_each_pair's_order": {"agree": 3, "disagree": 0}, "mean_difference": 24.0, "mean_absolute_difference_as_percent_of_the_mean_size": 120.0, "mean_absolute_difference_in_changes_between_members_as_percent_of_their_mean_size": 29.0}}}, {"quantity": "the mean barrier to one step of the wall, in mJ/m²", "methods_and_checks": ["Plane-wave PAW DFT at 0 K in the DFT code. The structures are r²SCAN+rVV10's, and the other methods are single points on those, scaled to their own lattices. These barriers are for a periodic cell, and none has been checked against a measurement. In AlN eight defects' effects on one changed by 100% of their mean size, on average, in a cell of twice the area."], "members": [{"member": "Ce", "r²SCAN+rVV10": 363.0, "r²SCAN": 369.0, "PBEsol": 352.0, "LDA": 377.0, "HSE06": 387.0}, {"member": "Ti", "r²SCAN+rVV10": 217.0, "r²SCAN": 236.0, "PBEsol": 209.0, "LDA": 205.0, "HSE06": 272.0}, {"member": "Zr", "r²SCAN+rVV10": 255.0, "r²SCAN": 263.0, "PBEsol": 249.0, "LDA": 265.0, "HSE06": 285.0}], "agreement": {"margin": 10.0, "all methods": {"on_each_member's_sign": {"agree": 3, "disagree": 0}, "on_each_pair's_order": {"agree": 3, "disagree": 0}}, "r²SCAN against r²SCAN+rVV10": {"on_each_member's_sign": {"agree": 3, "disagree": 0}, "on_each_pair's_order": {"agree": 3, "disagree": 0}, "mean_difference": 11.0, "mean_absolute_difference_as_percent_of_the_mean_size": 4.0, "mean_absolute_difference_in_changes_between_members_as_percent_of_their_mean_size": 8.9}, "PBEsol against r²SCAN+rVV10": {"on_each_member's_sign": {"agree": 3, "disagree": 0}, "on_each_pair's_order": {"agree": 3, "disagree": 0}, "mean_difference": -8.33, "mean_absolute_difference_as_percent_of_the_mean_size": 3.0, "mean_absolute_difference_in_changes_between_members_as_percent_of_their_mean_size": 3.4}, "LDA against r²SCAN+rVV10": {"on_each_member's_sign": {"agree": 3, "disagree": 0}, "on_each_pair's_order": {"agree": 3, "disagree": 0}, "mean_difference": 4.0, "mean_absolute_difference_as_percent_of_the_mean_size": 4.3, "mean_absolute_difference_in_changes_between_members_as_percent_of_their_mean_size": 17.8}, "HSE06 against r²SCAN+rVV10": {"on_each_member's_sign": {"agree": 3, "disagree": 0}, "on_each_pair's_order": {"agree": 3, "disagree": 0}, "mean_difference": 36.3, "mean_absolute_difference_as_percent_of_the_mean_size": 13.1, "mean_absolute_difference_in_changes_between_members_as_percent_of_their_mean_size": 21.2}}}]}